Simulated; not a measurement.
{"formula": "Fr4CrTe4", "space_group": "I-42m", "property": "effective masses", "method": {"name": "r²SCAN+rVV10 without spin–orbit coupling or phonons, as the bare bands' conductivity masses, averaged over each edge's carriers at 300 K", "program": "The DFT code and BoltzTraP2 26.3.1"}, "notes": ["A carrier's mass is the harmonic mean over directions.", "The distance to the next band is the least at one k-point, among the states within 0.1 eV of the edge.", "The masses are averaged over magnetic domains.", "Spin–orbit coupling on its heavy atoms can change the masses markedly.", "The moments are held in their order, which a real crystal may have lost at 300 K. Another order, even of nearly the same energy, can halve or double a heavy mass.", "The remaining notes are on the crystal's structure and ground state.", "Nearly all the compounds of Fr from which the hull is built are copies of like elements' compounds, so a missing competing phase is likelier than usual.", "Without a U, the gap in r²SCAN+rVV10 of a compound with moments on an open d shell can be several times too narrow.", "With spin–orbit coupling a gap in r²SCAN+rVV10 is usually too narrow, so it needn't be nearer the real one than the gap without.", "r²SCAN+rVV10 can choose the wrong magnetic order, or give one to a crystal that really has none."], "caution": "Some of these results are doubtful; see the notes after them.", "values": {"electron_mass_mₑ": 4.1, "electron_masses_by_direction_mₑ": {"in the ab plane": 6.1, "along c": 2.5}, "electron_density_of_states_mass_mₑ": 5.1, "effective_density_of_conduction_states_at_300_K_per_cm3": 2.9e+20, "distance_to_the_next_conduction_band_of_its_spin_eV": 0.01, "hole_mass_mₑ": 7.0, "hole_masses_by_direction_mₑ": {"in the ab plane": 8.5, "along c": 5.1}, "hole_density_of_states_mass_mₑ": 9.2, "effective_density_of_valence_states_at_300_K_per_cm3": 7e+20, "distance_to_the_next_valence_band_of_its_spin_eV": 0.0}, "structure": {"cell": {"a": 7.632, "c": 15.274}, "sites": [["Fr", "8i", 0.1942, 0.1942, 0.3565], ["Cr", "2a", 0, 0, 0], ["Te", "8i", 0.1913, 0.1913, 0.0987]], "relaxed_in": "r²SCAN+rVV10", "starting_structure": "a guess, made by putting other elements into another crystal's structure, with its cell estimated from like compounds, by learned potentials and a fit to DFT's volumes"}, "ground_state": {"method": "r²SCAN+rVV10", "program": "dft", "energy_above_hull_meV_per_atom": 63, "magnetic_order": "antiferromagnetic"}, "notes_on_the_results": {"notes": ["The magnetic cell is twice as large as the crystal's primitive cell. That folds the bands, so the next band can be the same one, brought from another wavevector.", "The remaining notes are on the crystal's structure and ground state.", "The ground state's band edges weren't searched for again with spin–orbit coupling, so its gap with that may be too wide."], "on_the_method": {"known_error": "We have no test on magnets or on bands as narrow as its electrons' and holes', whose masses depend strongly on the functional, and whose real carriers often hop as small polarons."}}, "run_times": {"this_property": ["r²SCAN+rVV10 single point with band energies, 5 runs (18 atoms, 64 k-points, spin-polarised): from 4.3 min (bands at 18 k-points) to 26 min (bands at 320 k-points) on 16 vCPUs (Intel Xeon), summing to 90 min.", "BoltzTraP2, band interpolation and Boltzmann transport (18 atoms, 22 bands, 354 irreducible k-points): 6 s on 4 vCPUs (AMD EPYC).", "Together these used 24 vCPU-hours."]}}